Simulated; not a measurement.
{"film": "amorphous InGaZnO₄", "defect": "an added H₂ molecule", "series": "H₂ molecules in amorphous InGaZnO₄, from site to site", "method": "Plane-wave PAW DFT in our DFT code, at the one k-point (¼, ¼, ¼) and at the film's own fixed lattice. r²SCAN found the structures, with the middle of a smooth cutoff at 330 eV in the searches and then at 540 eV. HSE06, DD-PBE0 and HISS are single points at those structures, at 510 eV. DD-PBE0 has 1/ε∞ = 0.276 of exact exchange, by the film's calculated ε∞, and HISS is a double range-separated hybrid. An even number of electrons was relaxed without spin, and then tested for a lower magnetic state in r²SCAN, but in the hybrids only at saddles with a narrow gap. \"HSE06, relaxed\" is no single point, but has each structure converged again in HSE06. At each charge DFT relaxed starting structures about the site, and for a full shell that stayed there a learned potential proposed more. The lowest form at the site was taken, which needn't be the lowest in the cell. Where hops were searched, it then settled, step by step, into any lower minimum that it reaches with its electrons kept, either over less than 0.2 eV or, if that minimum is no hop away, by a way no higher than its lowest hop. Values are for the settled form unless they say otherwise. Only intact H₂ was searched, and a split pair may lie lower. Its turning is treated as a harmonic vibration, which is crude in a wide void. A hop moves an O or H by over 1.5 Å to another site, or changes what an H is bonded to. It keeps any trapped electrons at every minimum and saddle on its way, and in r²SCAN has a barrier back of at least 0.15 eV. Its barrier is r²SCAN's highest saddle over the start, with no zero-point energy or correction for images. Where it has several, those within 0.1 eV of that one were tested too, and some lower ones, as where its prefactor is large. Its rate adds the waiting time over any of them that lengthens the wait by a quarter or more in some method. An untested one may still be the slowest. A rate is along that one way, and counts no time in any minimum but the start. A hop's end may fall further. A single hop may be undone, so these aren't the activation energies of diffusion. Climbing-image nudged elastic bands (NEBs) ran towards the likeliest neighbouring minima. A saddle was sought at each hump, and any that converged was relaxed down both sides, until saddles, or NEBs with no hump, joined the two ends, or a few rounds had run. The lowest hops found are given, with each sort of end in turn. Rates are from harmonic transition-state theory with quantum modes and no thermal expansion, times Skodje and Truhlar's tunnelling factor for a parabolic barrier. A prefactor is one saddle's rate divided by exp(−barrier/kT), so it includes the zero-point energy, which the barrier leaves out. Every method's rate has r²SCAN's prefactor, in which any other mode within 15 cm⁻¹ of zero counts as 15. The modes are the whole cell's, at the lower cutoff. Structures and charges are r²SCAN's. In, Ga and Zn count as bonded to O within 2.65, 2.35 and 2.5 Å, and to H within 2.45, 2.2 and 2.25. A bond to O is broken or made if it passes that by 0.15 Å on both sides. Coordinates are in Å from the O, the vacant site, the H or the middle of two H.", "film's_making": "The film is modelled by 8 cubic, periodic and stoichiometric cells of 168 atoms, with no surface and no hydrogen of their own. A learned potential cooled each from a melt, at 10 K/ps from 1,900 to 700 K, at no pressure. r²SCAN relaxed the cells to zero pressure, though a cube keeps a shear stress of about 1 GPa, and aged them: it put a vacancy (neutral, and +2) or a proton at each O, or a hydride beside each metal atom, relaxed, undid that and relaxed again, and kept any form that was over 0.04 eV lower with no O–O or metal–metal bond. A wider search can still find lower ones. A sputtered or ALD film isn't made so, and its structure may differ.", "known_errors": "At 34 sites r²SCAN's search was repeated with twice the effort and another seed. Of their 50 lowest barriers, 37 stayed within 0.05 eV. The rest moved by a median of 24%, and three several-fold, mostly as the defect began in another form. At the full cutoff and with opposite finite differences, 12 hops' r²SCAN prefactors moved by 0.08 of a decade (root mean square; 20%), but the harmonic approximation itself wasn't tested. Converged again in cells eight times as large, in r²SCAN at the lower cutoff, 61 barriers moved by 0.10 eV (root mean square; 12% of their mean), and most where the defect rearranges the film widely. Nine more had saddles whose filled level lay over r²SCAN's conduction edge or within 0.3 eV of it, and at least four of those ionised. Even with their electrons kept at the defect, the nine fell by 25% on average (17% in HSE06 at those structures), and two by over 75%. At the same structures, 31 r²SCAN barriers differed in VASP by 0.05 eV (root mean square; 6%). Against the RPA at the same structures, 36 barriers of defects with H were on average 12% lower in r²SCAN, and 7 to 8% in HSE06 and DD-PBE0, while HISS's scattered by 12%. For 24 of bare vacancies, the root mean square difference was 5% in HSE06 and DD-PBE0, 10% in r²SCAN and 14% in HISS.", "lab_check": "We found no measured barrier or rate that is known to be this defect's, so these values are unchecked. Models of films' anneals and transistors' drift that were built on like calculations have missed their tests against measurements.", "cell": {"atoms": "In24 Ga24 Zn24 O96", "side_Å": 12.92, "film's_density_g/cm³": 5.84}, "site": "cell 3, site 118, an O that was chosen beside its cell's widest void", "charges": [{"charge": "0", "start": {"hydrogen_is": "H₂", "hydrogen": [{"nearest_O_Å": 2.265, "other_H_Å": 0.749, "Bader_charge_e": 0.0}, {"nearest_O_Å": 2.455, "other_H_Å": 0.749, "Bader_charge_e": -0.02}]}, "search": "33 relaxations at neighbouring places, 29 NEBs and 31 saddles", "hops": [{"hop": "from H₂ to one H on metal and a hydroxyl", "saddles_on_the_way": 1, "H_moves_Å": [1.09, 0.44], "film's_change": {"furthest_move": "Ga by 0.87 Å", "move_over_0.5_Å": "1 Ga", "bonds_broken": "2 Ga–O"}, "saddle": {"its_unstable_mode_moves_most": "H", "hydrogen": [{"nearest_O_Å": 1.29, "next_O_Å": 2.8, "between_those_O_Å": 2.63, "nearest_O's_metals": "Ga at 1.89 Å (5 O), In at 2.15 Å (6 O), In at 2.53 Å (6 O)", "other_H_Å": 0.959, "Bader_charge_e": 0.38}, {"nearest_O_Å": 2.244, "its_metals": "Ga at 1.86 Å (4 O)", "other_H_Å": 0.959, "Bader_charge_e": -0.39}], "atoms_within_3.5_Å_of_the_moving_H_xyz": "H 0.00 0.00 0.00; H 0.39 0.85 0.21; O -0.36 -1.22 -0.23; Ga 0.69 -1.87 1.19; Ga 1.20 1.14 1.85; In 0.95 -1.76 -1.84; O 2.22 -1.69 -0.15; O 1.19 -0.67 2.51; O -0.49 1.53 2.46; O -2.77 1.48 0.07; O -1.01 -2.17 2.18; O 2.77 1.55 0.99; Zn -1.59 2.85 -0.68; O -0.06 2.88 -1.92; In -2.42 -2.39 0.65", "imaginary_wavenumber_cm⁻¹": 800}, "end": {"hydrogen_is": "one H on metal and a hydroxyl", "hydrogen": [{"nearest_O_Å": 0.976, "next_O_Å": 2.78, "between_those_O_Å": 3.52, "nearest_O's_metals": "Ga at 1.95 Å (5 O), In at 2.20 Å (6 O), In at 2.56 Å (6 O)", "other_H_Å": 1.692, "Bader_charge_e": 0.58}, {"nearest_O_Å": 2.529, "its_metals": "Ga at 1.57 Å (3 O)", "other_H_Å": 1.692, "Bader_charge_e": -0.41}]}, "end_over_the_start_eV": {"r²SCAN": -0.03, "HSE06": -0.09, "DD-PBE0": -0.1, "HISS": -0.12, "HSE06, relaxed": -0.12}, "barrier_eV": {"r²SCAN": 0.65, "HSE06": 0.67, "DD-PBE0": 0.69, "HISS": 0.8, "HSE06, relaxed": 0.67}, "barrier's_range_across_methods": {"eV": 0.15, "percent_of_their_mean": 21}, "repeats": [{"method": "Exact exchange with RPA correlation in our DFT code, on r²SCAN's orbitals, with a screening cutoff of 200 eV and at the same k-point and structures. The program warns of so coarse a mesh, but in one InGaZnO₄ cell a 2×2×2 one moved a level and two barriers by under 0.01 eV (about 1% of a barrier).", "barrier_eV": 0.92}], "zero-point_change_eV": -0.03, "rates": {"100 °C": {"prefactor_THz": 22.0, "log10_of_the_rate_per_second": {"r²SCAN": 4.6, "HSE06": 4.3, "DD-PBE0": 4.0, "HISS": 2.6, "HSE06, relaxed": 4.3}, "range_in_decades": 2.0, "H's_rate_over_D's": 2.5}, "250 °C": {"prefactor_THz": 10.0, "log10_of_the_rate_per_second": {"r²SCAN": 6.7, "HSE06": 6.5, "DD-PBE0": 6.3, "HISS": 5.3, "HSE06, relaxed": 6.6}, "range_in_decades": 1.4, "H's_rate_over_D's": 2.2}, "400 °C": {"prefactor_THz": 6.7, "log10_of_the_rate_per_second": {"r²SCAN": 7.9, "HSE06": 7.8, "DD-PBE0": 7.6, "HISS": 6.8, "HSE06, relaxed": 7.8}, "range_in_decades": 1.1, "H's_rate_over_D's": 2.0}}}, {"hop": "from H₂ to one H on metal and a hydroxyl", "saddles_on_the_way": 1, "H_moves_Å": [1.15, 1.8], "film's_change": {"furthest_move": "O by 1.37 Å", "move_over_0.5_Å": "2 O and 1 In", "bonds_broken": "2 In–O and 1 Ga–O", "bonds_made": "1 In–O and 2 Ga–O"}, "saddle": {"its_unstable_mode_moves_most": "H", "hydrogen": [{"nearest_O_Å": 2.255, "its_metals": "In at 2.14 Å (5 O)", "other_H_Å": 0.982, "Bader_charge_e": -0.41}, {"nearest_O_Å": 1.276, "next_O_Å": 2.73, "between_those_O_Å": 2.94, "nearest_O's_metals": "Ga at 1.80 Å (4 O), Zn at 2.02 Å (4 O)", "other_H_Å": 0.982, "Bader_charge_e": 0.39}], "atoms_within_3.5_Å_of_the_moving_H_xyz": "H 0.00 0.00 0.00; H -0.51 -0.40 -0.73; O 0.57 0.48 1.03; Ga -0.59 0.10 2.36; O 1.32 1.92 -1.42; O 0.59 -2.67 0.17; In -0.62 -2.39 -1.54; Ga 1.75 0.39 -2.33; Zn 1.24 2.36 1.38; Ga -0.39 2.73 -1.32; O 0.89 -1.14 -2.81; O -1.91 1.82 -1.79; O -0.21 3.26 0.39; O -0.59 -1.76 2.75; Ga -1.04 -2.95 1.37; O -2.09 -2.79 -0.10"}, "end": {"hydrogen_is": "one H on metal and a hydroxyl", "hydrogen": [{"nearest_O_Å": 2.881, "its_metals": "In at 1.78 Å (4 O)", "other_H_Å": 2.982, "Bader_charge_e": -0.41}, {"nearest_O_Å": 0.966, "next_O_Å": 2.24, "between_those_O_Å": 2.84, "nearest_O's_metals": "Ga at 1.84 Å (4 O), Zn at 2.15 Å (4 O)", "other_H_Å": 2.982, "Bader_charge_e": 0.59}]}, "end_over_the_start_eV": {"r²SCAN": 0.03, "HSE06": -0.02, "DD-PBE0": -0.03, "HISS": 0.06, "HSE06, relaxed": -0.04}, "barrier_eV": {"r²SCAN": 0.72, "HSE06": 0.73, "DD-PBE0": 0.75, "HISS": 0.83, "HSE06, relaxed": 0.73}, "barrier's_range_across_methods": {"eV": 0.12, "percent_of_their_mean": 15}, "notes": ["It has no rates, as the start or the saddle has another imaginary mode, or the saddle none."]}, {"hop": "H₂ moves to another place", "saddles_on_the_way": 2, "H_moves_Å": [5.37, 5.52], "film's_change": {"furthest_move": "O by 0.35 Å"}, "saddle": {"its_unstable_mode_moves_most": "H", "hydrogen": [{"nearest_O_Å": 2.385, "its_metals": "Zn at 2.14 Å (4 O)", "other_H_Å": 0.744, "Bader_charge_e": -0.04}, {"nearest_O_Å": 2.322, "its_metals": "Zn at 2.09 Å (4 O)", "other_H_Å": 0.744, "Bader_charge_e": 0.01}], "atoms_within_3.5_Å_of_the_moving_H_xyz": "H 0.00 0.00 0.00; H -0.02 0.35 -0.66; Zn -2.07 0.49 -0.25; O 2.30 0.06 -0.63; O -1.67 0.48 1.64; Ga 2.05 -0.90 1.01; Zn -0.27 -2.31 -0.82; O -1.73 -1.09 -1.42; O 1.56 0.68 1.82; Ga -0.16 1.44 2.09; Ga 1.67 1.91 -0.20; O 1.04 -2.34 0.58; O 0.25 2.69 0.77; O -1.41 2.13 -1.20; Ga 2.25 -0.77 -2.29; O 0.83 -2.03 -2.50; Zn -0.74 -0.91 -3.21", "imaginary_wavenumber_cm⁻¹": 264}, "end": {"hydrogen_is": "H₂", "hydrogen": [{"nearest_O_Å": 2.121, "other_H_Å": 0.744, "Bader_charge_e": -0.07}, {"nearest_O_Å": 2.114, "other_H_Å": 0.744, "Bader_charge_e": 0.04}]}, "end_over_the_start_eV": {"r²SCAN": 0.86, "HSE06": 0.87, "DD-PBE0": 0.87, "HISS": 0.89, "HSE06, relaxed": 0.87}, "barrier_eV": {"r²SCAN": 1.04, "HSE06": 1.07, "DD-PBE0": 1.07, "HISS": 1.1, "HSE06, relaxed": 1.07}, "barrier's_range_across_methods": {"eV": 0.05, "percent_of_their_mean": 5}, "zero-point_change_eV": 0.03, "rates": {"100 °C": {"prefactor_THz": 2.0, "log10_of_the_rate_per_second": {"r²SCAN": -1.8, "HSE06": -2.2, "DD-PBE0": -2.2, "HISS": -2.5, "HSE06, relaxed": -2.2}, "range_in_decades": 0.7, "H's_rate_over_D's": 1.1}, "250 °C": {"prefactor_THz": 2.4, "log10_of_the_rate_per_second": {"r²SCAN": 2.3, "HSE06": 2.0, "DD-PBE0": 2.1, "HISS": 1.8, "HSE06, relaxed": 2.0}, "range_in_decades": 0.5, "H's_rate_over_D's": 1.2}, "400 °C": {"prefactor_THz": 2.6, "log10_of_the_rate_per_second": {"r²SCAN": 4.6, "HSE06": 4.4, "DD-PBE0": 4.4, "HISS": 4.2, "HSE06, relaxed": 4.4}, "range_in_decades": 0.4, "H's_rate_over_D's": 1.3}}}]}], "note_on_the_runs": "A run of rough relaxations has up to four, with the time of all and the steps of the longest.", "run_times": ["rough r²SCAN relaxations of a search, in our DFT code, 9 runs (170 atoms): 98 to 471 s each on 8 vCPUs (AMD EPYC).", "rough r²SCAN bands, with their saddles and descents, in our DFT code, 29 runs (170 atoms): 129 to 2,340 s each on 8 vCPUs (AMD EPYC).", "r²SCAN saddle search and single point, in our DFT code, 3 runs (170 atoms): 226 to 310 s each on 8 vCPUs (AMD EPYC).", "single points in HSE06, DD-PBE0, HISS, with the search for lower states, in our DFT code, 6 runs (170 atoms): 37 to 40 s each on one H200.", "HSE06 saddle search and single point, in our DFT code, 3 runs (170 atoms): 25 to 34 s each on one H200.", "r²SCAN relaxation and single point, in our DFT code, 3 runs (170 atoms): 208 to 270 s each on 8 vCPUs (AMD EPYC).", "HSE06 relaxation and single point, in our DFT code, 3 runs (170 atoms): 21 to 31 s each on one H200.", "the whole cell's rough r²SCAN force constants, by finite differences, in our DFT code, 4 runs (170 atoms): 166 to 193 s each on one H200.", "single point with r²SCAN, then the RPA, in our DFT code, 2 runs (170 atoms): 90 to 93 s each on one H200."]}